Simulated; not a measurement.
{"material": "Fm-3m KF(100) on Pmc2₁ AlGaN₂(100) [wurtzite (11-20)]", "family": "junctions of semiconductors and insulators", "design": {"substrate": "AlGaN2", "film": "KF", "fit": 1}, "method": "One abrupt interface between two stoichiometric slabs in vacuum, at 0 K, with the film strained to the substrate. Indices are on the axes of each space group's standard setting. Each crystal was relaxed beforehand in r²SCAN+rVV10 in VASP. The learned potential PET-MAD ranked its faces and endings, and with D3 chose the arrangement, and but for magnetic metals and some other magnets set the film's thinning and inner displacements and each slab's far face, which DFT holds as they are. r²SCAN+rVV10 in our DFT code (PAW, 480 eV, dipole correction) relaxed up to 6 Å on each side of the interface, and the same atoms of each slab alone, for up to three pairs of endings. The values are those of the pair with the highest work of separation less the cost of its two cuts, which is the potential's less what the bare slabs gain in DFT. Band edges are those of the unstrained bulk crystals in HSE06, plus any spin–orbit shift from r²SCAN in VASP, lined up by the atoms' potentials in each slab's middle, and followed to the interface along any field there.", "check_against_measurements": {"summary": "The valence offsets were compared with published measurements on 103 pairs, whatever face was measured, and the conduction offsets on 40, many of them derived from measured gaps. They were 0.91 and 0.93 eV off (root mean square). Half of the valence offsets were within 0.38 eV, but 19 missed by over 1 eV, and the worst by 3.9 eV. Sorted afterwards, those with a face that is said to be made neutral by a partly filled plane, or with a warning of a field, did no better than predicting no change, and those with a gap of over 6 eV were about 1.2 eV off. The work and the dipole are unchecked. About a fifth of the library was added after this comparison: most of its magnets, ordered alloys and semimetals, every crystal of over 24 atoms, and those with Pr, Nd or a noble gas.", "properties": {"valence offset": {"bar": "missed, with a mean error in a change of 0.92 eV, against a bar of 0.35 and 1.76 for predicting no change", "least_change_taken_as_resolved": "0.95 eV"}, "conduction offset": {"bar": "missed, with a mean error in a change of 0.70 eV, against a bar of 0.35 and 1.42 for predicting no change", "least_change_taken_as_resolved": "0.95 eV"}}}, "known_limit": "Our DFT code often warns that a k-mesh, which is shifted off Γ, lacks the crystal's symmetry. For 107 bulk crystals with that warning, the HSE06 gaps were within 0.1 eV of VASP's. Its effect on the slabs is untested.", "warnings": ["Under this face, AlGaN₂'s ordered cell has planes with unlike shares of Ga and Al, where a random alloy's are alike. So its bare levels and the values belong to this ordering and ending, and needn't be the alloy's.", "AlGaN₂ is a small ordered cell, which stands for a crystal whose mixed atoms are usually disordered. Its gap and band edges may differ from a random one's by a few tenths of an eV.", "Nothing tests how far the two crystals would react in time, or whether this interface could be grown. Other faces, endings or oxygen contents can give very different values."], "substrate": {"formula": "AlGaN2", "space_group": "Pmc2_1", "lattice_lengths_A": [3.141, 5.435, 5.088], "face": "(100)", "cells_in_the_ending": 1, "outer_planes_before_relaxing": "Al₂N₂, Ga₂N₂ at 1.6 Å", "on_the_relaxed_bare_face": "each element's outermost atom lies at a depth of 0.0 Å for N, 0.2 Å for Al and 1.5 Å for Ga", "hse06_gap_eV": 4.39, "r2scan_rvv10_gap_without_spin_orbit_coupling_eV": 3.55, "spin_orbit_coupling_included": true, "bare_ionisation_energy_eV": 6.69, "bare_electron_affinity_eV": 2.3}, "film": {"formula": "KF", "space_group": "Fm-3m", "lattice_lengths_A": [5.277, 5.277, 5.277], "face": "(100)", "cells_in_the_ending": 1, "outer_planes_before_relaxing": "KF, KF at 2.6 Å", "on_the_relaxed_bare_face": "each element's outermost atom lies at a depth of 0.0 Å for K and 0.0 Å for F", "note": "The lattice lengths are the unstrained crystal's, and the bare levels the strained film's.", "hse06_gap_eV": 8.4, "r2scan_rvv10_gap_without_spin_orbit_coupling_eV": 6.93, "spin_orbit_coupling_included": false, "bare_ionisation_energy_eV": 7.68, "bare_electron_affinity_eV": -0.72}, "fit": "2 cells of KF(100) on 1 of AlGaN₂(100), with [010] along [001], in 27.7 Å² and 76 atoms; the film is strained by +3.0% and −3.6% in the plane and +0.4% along its normal", "values": {"valence_offset_eV": -6.31, "conduction_offset_eV": -2.3, "work_of_separation_J_per_m2": 1.18, "shortest_distance_across_A": 1.99, "interface_dipole_eV": -5.32, "alignment": "staggered (type II), with the lower conduction edge in KF and the higher valence edge in AlGaN₂"}, "standard_errors": {}, "definitions": {"valence_offset_eV": "The film's valence edge less the substrate's.", "conduction_offset_eV": "The film's conduction edge less the substrate's.", "work_of_separation_J_per_m2": "The energy to part the interface into two relaxed slabs, with the film still strained.", "shortest_distance_across_A": "The shortest distance between an atom of the substrate and one of the film.", "interface_dipole_eV": "How far joining raises the film's levels against the substrate's, from where a common vacuum level puts them."}, "search": ["the learned potential PET-MAD, with D3's dispersion, relaxed 32 placings of 2 pairs of endings, and has a work of separation of 1.42 J/m² for this one", "AlGaN₂ ends, before relaxing and in one cell of its face, in Al₂N₂, Ga₂N₂ at 1.6 Å", "KF ends, before relaxing and in one cell of its face, in KF, KF at 2.6 Å", "AlGaN₂'s indices are on its ordered cell's axes, and its (100) is the (11-20) face of its parent wurtzite"], "other_endings": ["in the same DFT with AlGaN₂ ending in Ga₂N₂, Al₂N₂ at 1.6 Å, which ranks 0.24 J/m² behind: valence offset −3.96 eV, conduction offset +0.05 eV, dipole −3.25 eV and work of separation 0.94 J/m², with a bare ionisation energy of 6.97 eV for AlGaN₂ and F–Ga nearest across (its joined cell's furthest atom, of F, moved 0.58 Å)"], "bonding": "shortest distance across 1.99 Å (F–Al, the film's atom first); contacts within 1.17 times their covalent radii and 0.7 Å of both atoms' shortest: F–Al 7.2 per nm² at 1.99–2.00 Å, K–N 7.2 per nm² at 2.45 Å", "structure": {"cell_A": [[5.088, 0.0, 0.0], [0.0, 5.435, 0.0], [0.0, 0.0, 50.4]], "symbols": "Ga Ga N N Al Al N N Ga Ga N N Al Al N N Ga Ga N N Al Al N N Ga Ga N N Al Al N N Ga Ga N N Al Al N N Ga Ga N N Al Al N N K F K F K F K F K F K F K F K F K F K F K F K F K F K F", "substrate_atoms": 48, "positions_from_the_learned_potential_A": [[4.97, 4.7, 7.64], [2.42, 0.74, 7.64], [3.16, 4.48, 7.46], [0.62, 0.95, 7.46], [2.54, 3.6, 8.97], [0.0, 1.84, 8.97], [0.66, 3.59, 9.0], [3.2, 1.85, 8.99], [5.08, 4.53, 10.6], [2.54, 0.91, 10.59], [3.12, 4.48, 10.57], [0.58, 0.95, 10.57], [2.54, 3.62, 12.15], [5.09, 1.82, 12.15], [0.65, 3.58, 12.14], [3.19, 1.85, 12.14], [5.09, 4.52, 13.71], [2.54, 0.92, 13.71], [3.12, 4.49, 13.71], [0.58, 0.94, 13.71], [2.54, 3.62, 15.28], [5.09, 1.82, 15.28], [0.66, 3.58, 15.28], [3.2, 1.85, 15.28], [5.09, 4.52, 16.86], [2.54, 0.92, 16.86], [3.12, 4.49, 16.86], [0.58, 0.94, 16.86], [2.54, 3.62, 18.43], [5.09, 1.82, 18.43], [0.66, 3.58, 18.43], [3.2, 1.85, 18.43], [0.0, 4.52, 20.0], [2.55, 0.91, 20.0], [3.13, 4.5, 19.99], [0.59, 0.94, 19.99], [2.55, 3.62, 21.57], [0.01, 1.81, 21.56], [0.66, 3.59, 21.55], [3.2, 1.85, 21.55], [0.01, 4.52, 23.15], [2.55, 0.92, 23.16], [3.14, 4.52, 23.13], [0.6, 0.92, 23.13], [2.5, 3.54, 24.6], [5.04, 1.91, 24.6], [0.69, 3.57, 24.63], [3.23, 1.87, 24.63], [2.89, 1.41, 42.94], [2.89, 4.13, 42.92], [2.9, 4.14, 40.29], [2.89, 1.41, 40.3], [2.89, 1.41, 37.63], [2.89, 4.13, 37.63], [2.89, 4.13, 34.98], [2.89, 1.41, 34.98], [2.89, 1.41, 32.33], [2.89, 4.13, 32.33], [2.89, 4.11, 29.77], [2.89, 1.4, 29.63], [2.76, 1.23, 26.99], [2.82, 4.11, 26.38], [0.34, 4.13, 42.94], [0.34, 1.41, 42.92], [0.35, 1.42, 40.29], [0.35, 4.13, 40.3], [0.35, 4.13, 37.63], [0.35, 1.41, 37.63], [0.35, 1.41, 34.98], [0.35, 4.13, 34.98], [0.35, 4.13, 32.33], [0.35, 1.41, 32.33], [0.34, 1.42, 29.76], [0.34, 4.13, 29.62], [0.22, 4.22, 26.98], [0.28, 1.33, 26.39]], "relaxed_positions_A": [[4.97, 4.7, 7.64], [2.42, 0.74, 7.64], [3.16, 4.48, 7.46], [0.62, 0.95, 7.46], [2.54, 3.6, 8.97], [0.0, 1.84, 8.97], [0.66, 3.59, 9.0], [3.2, 1.85, 8.99], [5.08, 4.53, 10.6], [2.54, 0.91, 10.59], [3.12, 4.48, 10.57], [0.58, 0.95, 10.57], [2.54, 3.62, 12.15], [5.09, 1.82, 12.15], [0.65, 3.58, 12.14], [3.19, 1.85, 12.14], [5.09, 4.52, 13.71], [2.54, 0.92, 13.71], [3.12, 4.49, 13.71], [0.58, 0.94, 13.71], [2.54, 3.62, 15.28], [5.09, 1.82, 15.28], [0.66, 3.58, 15.28], [3.2, 1.85, 15.28], [5.09, 4.52, 16.86], [2.54, 0.92, 16.86], [3.12, 4.49, 16.86], [0.58, 0.94, 16.86], [2.54, 3.62, 18.43], [5.09, 1.82, 18.43], [0.66, 3.58, 18.43], [3.2, 1.85, 18.43], [0.0, 4.52, 20.0], [2.55, 0.92, 20.0], [3.13, 4.5, 20.0], [0.59, 0.94, 20.0], [2.55, 3.62, 21.57], [0.01, 1.82, 21.57], [0.66, 3.59, 21.56], [3.2, 1.85, 21.56], [0.01, 4.52, 23.15], [2.55, 0.92, 23.15], [3.14, 4.51, 23.15], [0.6, 0.93, 23.16], [2.49, 3.52, 24.6], [5.04, 1.92, 24.6], [0.68, 3.58, 24.66], [3.23, 1.86, 24.66], [2.88, 1.39, 42.83], [2.88, 4.1, 42.81], [2.89, 4.11, 40.18], [2.88, 1.39, 40.19], [2.88, 1.39, 37.53], [2.88, 4.11, 37.53], [2.88, 4.11, 34.88], [2.88, 1.39, 34.88], [2.88, 1.39, 32.23], [2.88, 4.11, 32.23], [2.86, 4.08, 29.56], [2.87, 1.38, 29.64], [2.75, 1.19, 26.96], [2.81, 4.07, 26.49], [0.33, 4.11, 42.83], [0.33, 1.39, 42.81], [0.34, 1.4, 40.18], [0.34, 4.11, 40.19], [0.33, 4.11, 37.53], [0.33, 1.39, 37.53], [0.33, 1.39, 34.88], [0.33, 4.11, 34.88], [0.33, 4.11, 32.23], [0.33, 1.39, 32.23], [0.32, 1.41, 29.55], [0.33, 4.12, 29.64], [0.2, 4.26, 26.96], [0.26, 1.38, 26.5]], "largest_force_eV_per_A": 0.034}, "run_times": ["structure search with the learned potential PET-MAD and D3 (76 atoms): 142 s on 16 vCPUs (AMD EPYC).", "r²SCAN+rVV10 potentials and edges of a bulk crystal in our DFT code, 2 runs (2 to 8 atoms): 5 s each on 16 vCPUs (AMD EPYC).", "HSE06 band edges of a bulk crystal in our DFT code, 2 runs (2 to 8 atoms): 5 to 7 s each on 16 vCPUs (AMD EPYC).", "r²SCAN+rVV10 relaxation of a slab in our DFT code (76 atoms): 400 s on 16 vCPUs (AMD EPYC).", "r²SCAN+rVV10 single point of a slab in our DFT code, 5 runs (28 to 76 atoms): 14 to 56 s each on 16 vCPUs (AMD EPYC, Intel Xeon).", "r²SCAN+rVV10 relaxation of a slab in our DFT code, 4 runs (28 to 76 atoms): 28 to 186 s each on 16 vCPUs (AMD EPYC)."]}